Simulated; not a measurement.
{"series": "Wet etching by water, helped by NH₃, with 3 further water molecules: Si(OH)₂R–NHSiH₃", "what_changes": "the group R on the centre", "about": "These values are gathered from the members' own records, and the series may have further members that aren't given here. A pair of members is compared in the methods that have both. The methods disagree on it if two put it in opposite orders, each by more than any stated margin, and it's otherwise too close to tell if one is within that margin. Signs are counted likewise. A percentage is null where the mean size is within the margin. Agreement between methods doesn't show that they're right.", "quantities": [{"quantity": "the free-energy barrier at 25 °C, in kJ/mol, as the largest rise from the separate reactants, their complex or an intermediate", "methods_and_checks": ["Each cluster is a free molecule, whose name gives the bond that breaks after a dash, or as atoms 1 and 2 of its SMILES, and one step's rate isn't a film's etch rate. The functionals' values are def2-TZVPD single points by PySCF 2.15.1, in SMD water unless another continuum is named, on B3LYP-D4's structures, which a learned potential proposed, and with B3LYP-D4's vibrations. Any CCSD(T) is Psi4 1.11's DLPNO, with MP2's correction to the basis limit and ωB97M-V's solvation. The separate reactants are the cluster alone, and the etchant with its waters, each at 1 mol/L but for water, which is pure. Every method's barrier is along the path whose top is the lowest found by ωB97M-V, though it may start from a minimum beside that path, and every method's highest free energy is on that same path, which needn't be the lowest by the other methods. These calculations missed their check against measurements. ωB97M-V's barriers are 13 kJ/mol (17%) off on average for molecules in water, and order 49 of 53 clearly different pairs rightly, but its differences are about as far off as the measured ones are large. Against films' etch rates it's 27 kJ/mol (30%) off for Si, Ge and their compounds, and 44 (54%) too low for metals' oxides. It orders only 24 of 35 clear pairs of films rightly, and wrongly makes nitride faster than silica in dilute HF, and Ge slower than Si in H₂O₂.", "Water's own path also runs in such a bath, so a barrier above water's doesn't mean that this etchant slows the step."], "members": [{"member": "SiH(OH)₂–NHSiH₃", "note": "Associative.", "ωB97M-V": 57.9, "PBE0-D3(BJ)": 50.2, "r²SCAN-D4": 42.9, "LC-ωPBE-D3(BJ)": 53.7, "ωB97M-V in C-PCM": 60.7}, {"member": "Si(CH₃)(OH)₂–NHSiH₃", "note": "Associative.", "ωB97M-V": 80.7, "PBE0-D3(BJ)": 74.8, "r²SCAN-D4": 65.5, "LC-ωPBE-D3(BJ)": 77.5, "ωB97M-V in C-PCM": 85.2}, {"member": "Si(CH₂SiH₃)(OH)₂–NHSiH₃", "note": "Associative.", "ωB97M-V": 76.3, "PBE0-D3(BJ)": 67.8, "r²SCAN-D4": 60.1, "LC-ωPBE-D3(BJ)": 72.1, "ωB97M-V in C-PCM": 78.1}, {"member": "SiCl(OH)₂–NHSiH₃", "note": "Associative.", "ωB97M-V": 65.0, "PBE0-D3(BJ)": 58.0, "r²SCAN-D4": 45.8, "LC-ωPBE-D3(BJ)": 60.5, "ωB97M-V in C-PCM": 65.4}, {"member": "Si(OPO(OH)₂)(OH)₂–NHSiH₃", "note": "Associative.", "ωB97M-V": 53.1, "PBE0-D3(BJ)": 57.0, "r²SCAN-D4": 53.9, "LC-ωPBE-D3(BJ)": 51.1, "ωB97M-V in C-PCM": 62.8}, {"member": "Si(OSi(OH)₃)(OH)₂–NHSiH₃", "note": "Associative.", "ωB97M-V": 59.2, "PBE0-D3(BJ)": 49.0, "r²SCAN-D4": 42.3, "LC-ωPBE-D3(BJ)": 55.6, "ωB97M-V in C-PCM": 59.6}], "agreement": {"margin": 4.0, "all methods": {"on_each_member's_sign": {"agree": 6, "disagree": 0}, "on_each_pair's_order": {"agree": 9, "disagree": 3, "too_close_to_tell": 3}}, "PBE0-D3(BJ) against ωB97M-V": {"on_each_member's_sign": {"agree": 6, "disagree": 0}, "on_each_pair's_order": {"agree": 11, "disagree": 2, "too_close_to_tell": 2}, "mean_difference": -5.9, "mean_absolute_difference_as_percent_of_the_mean_size": 11.0, "mean_absolute_difference_in_changes_between_members_as_percent_of_their_mean_size": 39.7}, "r²SCAN-D4 against ωB97M-V": {"on_each_member's_sign": {"agree": 6, "disagree": 0}, "on_each_pair's_order": {"agree": 9, "disagree": 3, "too_close_to_tell": 3}, "mean_difference": -13.6, "mean_absolute_difference_as_percent_of_the_mean_size": 21.2, "mean_absolute_difference_in_changes_between_members_as_percent_of_their_mean_size": 53.6}, "LC-ωPBE-D3(BJ) against ωB97M-V": {"on_each_member's_sign": {"agree": 6, "disagree": 0}, "on_each_pair's_order": {"agree": 13, "disagree": 0, "too_close_to_tell": 2}, "mean_difference": -3.62, "mean_absolute_difference_as_percent_of_the_mean_size": 5.5, "mean_absolute_difference_in_changes_between_members_as_percent_of_their_mean_size": 8.1}, "ωB97M-V in C-PCM against ωB97M-V": {"on_each_member's_sign": {"agree": 6, "disagree": 0}, "on_each_pair's_order": {"agree": 11, "disagree": 0, "too_close_to_tell": 4}, "mean_difference": 3.27, "mean_absolute_difference_as_percent_of_the_mean_size": 5.0, "mean_absolute_difference_in_changes_between_members_as_percent_of_their_mean_size": 30.1}}}, {"quantity": "the path's highest free energy above the separate reactants at 25 °C, in kJ/mol", "methods_and_checks": ["Each cluster is a free molecule, whose name gives the bond that breaks after a dash, or as atoms 1 and 2 of its SMILES, and one step's rate isn't a film's etch rate. The functionals' values are def2-TZVPD single points by PySCF 2.15.1, in SMD water unless another continuum is named, on B3LYP-D4's structures, which a learned potential proposed, and with B3LYP-D4's vibrations. Any CCSD(T) is Psi4 1.11's DLPNO, with MP2's correction to the basis limit and ωB97M-V's solvation. The separate reactants are the cluster alone, and the etchant with its waters, each at 1 mol/L but for water, which is pure. Every method's barrier is along the path whose top is the lowest found by ωB97M-V, though it may start from a minimum beside that path, and every method's highest free energy is on that same path, which needn't be the lowest by the other methods. These calculations missed their check against measurements. ωB97M-V's barriers are 13 kJ/mol (17%) off on average for molecules in water, and order 49 of 53 clearly different pairs rightly, but its differences are about as far off as the measured ones are large. Against films' etch rates it's 27 kJ/mol (30%) off for Si, Ge and their compounds, and 44 (54%) too low for metals' oxides. It orders only 24 of 35 clear pairs of films rightly, and wrongly makes nitride faster than silica in dilute HF, and Ge slower than Si in H₂O₂.", "Water's own path also runs in such a bath, so a barrier above water's doesn't mean that this etchant slows the step."], "members": [{"member": "SiH(OH)₂–NHSiH₃", "ωB97M-V": 57.9, "PBE0-D3(BJ)": 50.2, "r²SCAN-D4": 42.9, "LC-ωPBE-D3(BJ)": 53.7, "ωB97M-V in C-PCM": 60.7}, {"member": "Si(CH₃)(OH)₂–NHSiH₃", "ωB97M-V": 80.7, "PBE0-D3(BJ)": 74.8, "r²SCAN-D4": 65.5, "LC-ωPBE-D3(BJ)": 77.5, "ωB97M-V in C-PCM": 85.2}, {"member": "Si(CH₂SiH₃)(OH)₂–NHSiH₃", "ωB97M-V": 76.3, "PBE0-D3(BJ)": 67.8, "r²SCAN-D4": 60.1, "LC-ωPBE-D3(BJ)": 72.1, "ωB97M-V in C-PCM": 78.1}, {"member": "SiCl(OH)₂–NHSiH₃", "ωB97M-V": 65.0, "PBE0-D3(BJ)": 58.0, "r²SCAN-D4": 45.8, "LC-ωPBE-D3(BJ)": 60.5, "ωB97M-V in C-PCM": 65.4}, {"member": "Si(OPO(OH)₂)(OH)₂–NHSiH₃", "ωB97M-V": -3.0, "PBE0-D3(BJ)": -10.1, "r²SCAN-D4": -15.1, "LC-ωPBE-D3(BJ)": -9.5, "ωB97M-V in C-PCM": 16.6}, {"member": "Si(OSi(OH)₃)(OH)₂–NHSiH₃", "ωB97M-V": 59.2, "PBE0-D3(BJ)": 49.0, "r²SCAN-D4": 39.4, "LC-ωPBE-D3(BJ)": 55.6, "ωB97M-V in C-PCM": 59.6}], "agreement": {"margin": 4.0, "all methods": {"on_each_member's_sign": {"agree": 5, "disagree": 1}, "on_each_pair's_order": {"agree": 13, "disagree": 0, "too_close_to_tell": 2}}, "PBE0-D3(BJ) against ωB97M-V": {"on_each_member's_sign": {"agree": 5, "disagree": 0, "too_close_to_tell": 1}, "on_each_pair's_order": {"agree": 14, "disagree": 0, "too_close_to_tell": 1}, "mean_difference": -7.73, "mean_absolute_difference_as_percent_of_the_mean_size": 13.6, "mean_absolute_difference_in_changes_between_members_as_percent_of_their_mean_size": 5.5}, "r²SCAN-D4 against ωB97M-V": {"on_each_member's_sign": {"agree": 5, "disagree": 0, "too_close_to_tell": 1}, "on_each_pair's_order": {"agree": 13, "disagree": 0, "too_close_to_tell": 2}, "mean_difference": -16.2, "mean_absolute_difference_as_percent_of_the_mean_size": 28.5, "mean_absolute_difference_in_changes_between_members_as_percent_of_their_mean_size": 10.9}, "LC-ωPBE-D3(BJ) against ωB97M-V": {"on_each_member's_sign": {"agree": 5, "disagree": 0, "too_close_to_tell": 1}, "on_each_pair's_order": {"agree": 14, "disagree": 0, "too_close_to_tell": 1}, "mean_difference": -4.37, "mean_absolute_difference_as_percent_of_the_mean_size": 7.7, "mean_absolute_difference_in_changes_between_members_as_percent_of_their_mean_size": 4.0}, "ωB97M-V in C-PCM against ωB97M-V": {"on_each_member's_sign": {"agree": 5, "disagree": 0, "too_close_to_tell": 1}, "on_each_pair's_order": {"agree": 14, "disagree": 0, "too_close_to_tell": 1}, "mean_difference": 4.92, "mean_absolute_difference_as_percent_of_the_mean_size": 8.6, "mean_absolute_difference_in_changes_between_members_as_percent_of_their_mean_size": 22.8}}}]}